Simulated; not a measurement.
{"series": "Local modes of P on a site of Se paired with another defect, in bulk 2H-WSe₂", "what_changes": "the partner, with the pair's charge", "about": "These values are gathered from the members' own records, and the series may have further members that aren't given here. A pair of members is compared in the methods that have both. The methods disagree on it if two put it in opposite orders, each by more than any stated margin, and it's otherwise too close to tell if one is within that margin. Signs are counted likewise. A percentage is null where the mean size is within the margin. Agreement between methods doesn't show that they're right.", "quantities": [{"quantity": "the harmonic wavenumber of the highest local vibrational mode of the defect's light atoms and their neighbours, in cm⁻¹", "methods_and_checks": ["Plane-wave PAW DFT in VASP, by finite displacements, in cells of 64 to 224 sites. Each method relaxes the defect itself, on one fixed lattice. A mode counts as local only outside the host's phonon bands, so a defect with none may still vibrate faster than one whose mode lies in a gap between them. Another method's value is for the mode that is highest in r²SCAN, though it may not be that method's own highest. It's r²SCAN's value times their ratio, which may be from a smaller cell or fewer k-points. A small v is a vacancy. For modes of heavier atoms, r²SCAN passed a check against 45 measured lines in semiconductors, with none in an oxide. It found no mode for one. Its harmonic values of the rest were 2.0% off on average and 9% at worst, and its changes between defects in one host were 8% off, with the right sign in 269 of the 270 that were over 3%. HSE06 was about 2% off, and PBEsol and RPBE 3 to 4% too low."], "members": [{"member": "P_Se–v_Se(-1)", "note": "In r²SCAN it lies 21% above the host's phonon bands. The light atom with the largest share is P (88%), which is nearest to W at 2.41 Å and W at 2.42 Å.", "r²SCAN": 379.0, "HSE06": 382.0, "PBEsol": 367.0, "RPBE": 368.0}, {"member": "P_Se–v_Se(0)", "note": "In r²SCAN it lies 26% above the host's phonon bands. The light atom with the largest share is P (83%), which is nearest to W at 2.35 Å and W at 2.35 Å.", "r²SCAN": 394.0, "HSE06": 401.0, "PBEsol": 377.0, "RPBE": 380.0}, {"member": "P_Se–v_W(-1)", "note": "In r²SCAN it lies 28% above the host's phonon bands. The light atom with the largest share is P (82%), which is nearest to Se at 2.33 Å and W at 2.42 Å. Its spin is undecided.", "r²SCAN": 401.0, "HSE06": 419.0, "PBEsol": 389.0, "RPBE": 386.0}, {"member": "P_Se–v_W(-2)", "note": "In r²SCAN it lies 27% above the host's phonon bands. The light atom with the largest share is P (82%), which is nearest to Se at 2.31 Å and W at 2.43 Å. Its spin is undecided. It's sensitive to the cell's size.", "r²SCAN": 399.0, "RPBE": 384.0}, {"member": "Cl_Se–P_Se(0)", "note": "In r²SCAN it lies 24% above the host's phonon bands. The light atom with the largest share is P (84%), which is nearest to W at 2.43 Å and W at 2.43 Å.", "r²SCAN": 387.0, "HSE06": 392.0, "PBEsol": 377.0, "RPBE": 375.0}, {"member": "Nb_W–P_Se(0)", "note": "In r²SCAN it lies 21% above the host's phonon bands. The light atom with the largest share is P (83%), which is nearest to W at 2.37 Å and W at 2.37 Å.", "r²SCAN": 379.0, "HSE06": 385.0, "PBEsol": 368.0, "RPBE": 367.0}, {"member": "Mo_W–P_Se(-1)", "note": "In r²SCAN it lies 24% above the host's phonon bands. The light atom with the largest share is P (81%), which is nearest to W at 2.43 Å and W at 2.43 Å.", "r²SCAN": 388.0, "HSE06": 396.0, "PBEsol": 379.0, "RPBE": 375.0}, {"member": "Mo_W–P_Se(0)", "note": "In r²SCAN it lies 17% above the host's phonon bands. The light atom with the largest share is P (70%), which is nearest to W at 2.40 Å and W at 2.40 Å.", "r²SCAN": 367.0, "HSE06": 374.0, "PBEsol": 359.0, "RPBE": 356.0}, {"member": "P_Se–Ta_W(0)", "note": "In r²SCAN it lies 20% above the host's phonon bands. The light atom with the largest share is P (88%), which is nearest to W at 2.37 Å and W at 2.38 Å.", "r²SCAN": 376.0, "HSE06": 383.0, "PBEsol": 365.0, "RPBE": 364.0}, {"member": "P_Se–Re_W(0)", "note": "In r²SCAN it lies 24% above the host's phonon bands. The light atom with the largest share is P (88%), which is nearest to Re at 2.42 Å and W at 2.43 Å.", "r²SCAN": 387.0, "HSE06": 394.0, "PBEsol": 374.0, "RPBE": 376.0}], "agreement": {"margin": 10.0, "all methods": {"on_each_member's_sign": {"agree": 10, "disagree": 0}, "on_each_pair's_order": {"agree": 15, "disagree": 0, "too_close_to_tell": 30}}, "RPBE against r²SCAN": {"on_each_member's_sign": {"agree": 10, "disagree": 0}, "on_each_pair's_order": {"agree": 22, "disagree": 0, "too_close_to_tell": 23}, "mean_difference": -12.6, "mean_absolute_difference_as_percent_of_the_mean_size": 3.3, "mean_absolute_difference_in_changes_between_members_as_percent_of_their_mean_size": 14.4}, "HSE06 against r²SCAN": {"on_each_member's_sign": {"agree": 9, "disagree": 0}, "on_each_pair's_order": {"agree": 17, "disagree": 0, "too_close_to_tell": 19}, "mean_difference": 7.56, "mean_absolute_difference_as_percent_of_the_mean_size": 2.0, "mean_absolute_difference_in_changes_between_members_as_percent_of_their_mean_size": 32.9}, "PBEsol against r²SCAN": {"on_each_member's_sign": {"agree": 9, "disagree": 0}, "on_each_pair's_order": {"agree": 13, "disagree": 0, "too_close_to_tell": 23}, "mean_difference": -11.4, "mean_absolute_difference_as_percent_of_the_mean_size": 3.0, "mean_absolute_difference_in_changes_between_members_as_percent_of_their_mean_size": 24.5}}}]}